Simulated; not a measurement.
{"subject": "Segregation of H to the Σ9 (221)[1-10] symmetric tilt boundary of Cu (fcc)", "series": ["Guests at the Σ9 (221)[1-10] symmetric tilt boundary of Cu (fcc), in which the guest changes", "H at the grain boundaries of Cu (fcc), in which the boundary changes", "H at the Σ9 (221)[1-10] symmetric tilt boundary of fcc metals, in which the host changes"], "method": "Plane-wave PAW r²SCAN, at a cutoff of 510 eV, with no spin–orbit coupling, zero-point energy or entropy. The periodic cell has 160 sites and one guest for every 0.77 nm² of the boundary, 9.1 Å from its images. Its size is fixed, and its second boundary, whose atoms are held, is 12.2 Å away. The learned potential PET-MAD proposed forms at the boundary from 56 starts. r²SCAN relaxed 8 of those forms, mostly the likeliest to be lowest. The perfect crystal, in a cell of 108 sites, was searched likewise. The starts had the guest both on sites and in holes, and an atom that it replaces goes to the perfect crystal. A guest beside a vacancy wasn't tried, and a large one may lie lower there. Relaxations ran to 0.015 eV/Å, looser than the program's default, on 5 k-points with a Gaussian smearing of 0.25 eV. Each energy is a single point on 31 k-points, at a smearing of 0.15 eV, with a search for lower electronic states, extrapolated to no smearing. In those the program solves a few k-points and interpolates to the rest, which isn't its default, and the search's trials take a coarser mesh. The other cells' meshes are about as dense. The other methods are such single points on r²SCAN's lowest structures, scaled to their own volume of Cu: PBEsol (480 eV, lengths × 0.9964) and RPBE (480 eV, lengths × 1.0269). Neighbours are an element's atoms up to 1.25 times as far as its nearest. A segregation energy is a form's energy less that of the guest's lowest form in the perfect crystal, so a negative one means that the boundary binds it. Whether the guest would dissolve or precipitate isn't tested.", "known_errors": "In our tests on 14 cases in metals, twice the area moved the lowest segregation energy by 0.04 eV on average (6% of the mean size, and at most 0.20 eV), and the change in the work of separation by 0.05 eV on average (5% of the mean size, and at most 0.39 eV). Harder searches on other potentials found a form over 0.05 eV lower, in the bulk or at the boundary, in none of 40 random cases, and on the faces in 1 of 40.", "lab_check": "This sort missed its lab check, of segregation energies in metals. Differences between guests' enthalpies in one metal were off by 0.43 eV, or 139% of their measured size. The median of three of our higher-energy boundaries stood for a polycrystal. Ours is the lowest site's energy at 0 K, while a measurement is made hot, and averages over many sites.", "clean_boundary": {"method": "r²SCAN", "crystal": "fcc", "sigma": 9, "disorientation_deg": 38.94, "energy_J_m2": 0.876, "excess_volume_A": 0.25, "work_of_separation_J_m2": 2.66, "roomiest_hole_radius_A": 1.96, "roomiest_hole_radius_in_the_bulk_A": 1.79, "repeat_in_coincidence_cells": 1, "found_by": "A search of 1,177 trials on interatomic potentials, ranked by the learned PET-MAD, varied the grains' slide, the boundary's number of atoms and its repeat, at the crystal's composition. r²SCAN relaxed the lowest candidates, and this is the lowest of those that ended soundly, or the simplest that ties with it."}, "in_the_perfect_crystal": [{"form": "interstitial", "r²SCAN": {"nearest_site_of_the_clean_cell_A": 1.79, "guest_to_neighbours_A": {"Cu": [1.83, 1.83, 1.83, 1.83, 1.83, 1.83]}, "guest_Voronoi_volume_A3": 6.1, "largest_move_of_the_host_A": 0.04, "guest_Bader_charge_e": -0.28}}, {"form": "interstitial", "r²SCAN": {"nearest_site_of_the_clean_cell_A": 1.55, "guest_to_neighbours_A": {"Cu": [1.64, 1.64, 1.64, 1.64]}, "guest_Voronoi_volume_A3": 7.0, "largest_move_of_the_host_A": 0.09, "guest_Bader_charge_e": -0.3, "above_the_lowest_eV": 0.21}}], "at_the_boundary": [{"form": "interstitial, 1.0 Å from the plane", "such_places_per_nm2": 10.43, "r²SCAN": {"nearest_site_of_the_clean_cell_A": 1.74, "guest_to_neighbours_A": {"Cu": [1.78, 1.78, 1.79, 1.79, 2.09]}, "guest_Voronoi_volume_A3": 8.2, "largest_move_of_the_host_A": 0.06, "guest_Bader_charge_e": -0.27, "segregation_energy_eV": -0.2}}, {"form": "interstitial, 0.3 Å from the plane", "such_places_per_nm2": 10.43, "r²SCAN": {"nearest_site_of_the_clean_cell_A": 1.7, "guest_to_neighbours_A": {"Cu": [1.76, 1.77, 1.78, 1.78, 1.82]}, "guest_Voronoi_volume_A3": 7.2, "largest_move_of_the_host_A": 0.08, "guest_Bader_charge_e": -0.28, "segregation_energy_eV": -0.14}}, {"form": "interstitial, 0.8 Å from the plane", "such_places_per_nm2": 10.43, "r²SCAN": {"nearest_site_of_the_clean_cell_A": 1.67, "guest_to_neighbours_A": {"Cu": [1.73, 1.74, 1.85, 1.85]}, "guest_Voronoi_volume_A3": 8.0, "largest_move_of_the_host_A": 0.07, "guest_Bader_charge_e": -0.26, "segregation_energy_eV": -0.13}}, {"form": "interstitial, on the plane", "such_places_per_nm2": 10.43, "r²SCAN": {"nearest_site_of_the_clean_cell_A": 1.56, "guest_to_neighbours_A": {"Cu": [1.68, 1.7, 1.73, 1.73]}, "guest_Voronoi_volume_A3": 8.2, "largest_move_of_the_host_A": 0.14, "guest_Bader_charge_e": -0.28, "segregation_energy_eV": -0.08}}, {"form": "interstitial, 2.7 Å from the plane", "such_places_per_nm2": 10.43, "r²SCAN": {"nearest_site_of_the_clean_cell_A": 1.71, "guest_to_neighbours_A": {"Cu": [1.77, 1.8, 1.81, 1.85, 1.88, 1.89]}, "guest_Voronoi_volume_A3": 6.2, "largest_move_of_the_host_A": 0.08, "guest_Bader_charge_e": -0.28, "segregation_energy_eV": -0.01}}, {"form": "off its site, 0.7 Å from the plane, with one Cu site left empty 1.9 Å away", "such_places_per_nm2": 10.43, "r²SCAN": {"site_without_the_guest": {"neighbours": "10 Cu at a mean 2.47 Å", "Voronoi_volume_A3": 11.7}, "guest_off_that_site_A": 1.85, "guest_to_neighbours_A": {"Cu": [1.76, 1.76, 1.89, 2.07, 2.09]}, "guest_Voronoi_volume_A3": 8.6, "largest_move_of_the_host_A": 0.92, "guest_Bader_charge_e": -0.27, "segregation_energy_eV": 0.42}}], "lowest_form": {"segregation_energy_eV": {"r²SCAN": -0.2, "PBEsol": -0.18, "RPBE": -0.15}, "agreement": "The methods agree on the sign. In r²SCAN, PBEsol and RPBE the boundary binds the guest. They span 0.05 eV, or 25% of the largest."}, "cohesion": {"method": "The cell is parted at the weakest cut that was found for the clean boundary (others may be as weak) by 13 Å of vacuum, with a dipole correction, and relaxed. The change in the work of separation is the guest's energy on the faces less that in its lowest form at the boundary (Rice and Wang's measure), so a positive one strengthens it and a negative one embrittles it. This is ideal brittle parting, with no plasticity, and it matters only as far as the guest gathers there. r²SCAN relaxed 4 of the potential's forms on the faces.", "lab_check": "This sort passed its lab check, of the sign of a guest's effect on cohesion in metals. Most of those measurements are loose, and the size of the change is unchecked.", "with_the_guest_in_its_lowest_form_on_or_just_under_either_face": {"form": "added, 0.8 Å beyond the outermost plane of a face", "r²SCAN": {"guest_to_neighbours_A": {"Cu": [1.71, 1.71, 1.78]}, "largest_move_of_the_host_A": 0.09, "guest_Bader_charge_e": -0.32, "change_in_work_function_eV": 0.04, "segregation_energy_eV": -0.81}, "change_in_work_of_separation_eV_per_guest": {"r²SCAN": -0.61, "PBEsol": -0.53, "RPBE": -0.53}, "at_this_coverage": {"r²SCAN": {"J_m2": -0.13, "percent_of_the_clean_work": -4.8}}, "agreement": "The methods agree on the sign. In r²SCAN, PBEsol and RPBE it lowers the work of separation of the boundary. They span 0.08 eV, or 13% of the largest."}, "with_the_guest_left_where_that_cut_finds_it": "the same form"}, "structure": {"about": "The lowest form at the boundary, relaxed in r²SCAN, in Å, from the guest outwards. The boundary is normal to z.", "cell": [[5.057, 7.585, 0.0], [-5.057, 7.585, 0.0], [0.0, 0.0, 24.346]], "atoms": "H 0.00 0.00 0.00; Cu 0.00 -1.71 -0.50; Cu 1.28 -0.37 1.19; Cu -1.28 -0.37 1.19; Cu 0.00 1.71 0.53; Cu 0.01 0.07 -2.09; Cu -1.27 2.14 -1.59; Cu 1.29 2.14 -1.59; Cu 2.55 -1.70 -0.50; Cu -2.55 -1.70 -0.50; Cu -2.54 1.70 0.53; Cu 2.55 1.70 0.53; Cu 0.00 -2.51 1.84; Cu -0.01 0.88 2.98; Cu -2.52 0.06 -2.09; Cu 2.54 0.06 -2.09; Cu -1.26 -2.11 -2.60; Cu 1.27 -2.11 -2.60; Cu 1.26 -3.73 0.02; Cu -1.27 -3.73 0.02; Cu 2.52 -2.48 1.83; Cu 2.52 0.87 2.96; Cu -2.53 -2.48 1.83; Cu 3.79 -0.37 1.18; Cu -2.53 0.87 2.96; Cu -3.79 -0.37 1.18; Cu 1.25 -1.22 3.59; Cu 1.26 2.97 2.36; Cu -1.27 -1.22 3.59; Cu -1.27 2.97 2.36; Cu -1.26 3.85 0.03; Cu 1.26 3.85 0.03; Cu 1.27 1.31 -3.89; Cu -1.26 1.31 -3.89; Cu 0.00 -0.83 -4.42; Cu 0.00 3.42 -3.26; Cu 2.53 -0.83 -4.43; Cu -2.53 -0.83 -4.43; Cu 0.00 -4.16 -3.25; Cu 1.26 -4.62 2.36; Cu -1.27 -4.62 2.36; Cu -0.01 -3.35 4.17; Cu 3.78 -1.22 3.59; Cu 1.26 2.14 4.75; Cu -1.28 2.14 4.75; Cu -2.53 3.43 -3.26; Cu 2.54 3.43 -3.26; Cu -3.80 -1.22 3.59; Cu -0.01 0.05 5.38; Cu 0.00 5.10 1.83; Cu -3.79 1.31 -3.90; Cu 3.79 1.31 -3.90; Cu -1.25 -5.48 -1.58; Cu 1.27 -5.48 -1.58; Cu 2.52 -3.34 4.16; Cu -2.54 -3.34 4.16; Cu 0.00 5.90 -0.49; Cu 0.00 -5.90 0.53; Cu 2.51 0.05 5.37; Cu -2.54 0.05 5.37; Cu -0.01 4.24 4.16; Cu 1.26 -2.92 -5.03; Cu -1.26 -2.92 -5.03; Cu -1.26 5.48 -2.60; Cu 1.27 5.48 -2.60; Cu 0.00 2.58 -5.66; Cu 1.26 0.45 -6.23; Cu -1.27 0.45 -6.23; Cu 1.25 -2.06 5.95; Cu -1.28 -2.06 5.95; Cu 2.52 2.58 -5.66; Cu -2.53 2.58 -5.66; Cu 1.26 4.67 -5.03; Cu -1.27 4.67 -5.03; Cu -0.01 -1.66 -6.81; Cu 3.79 0.45 -6.23; Cu -3.80 0.45 -6.23; Cu -0.01 -6.71 2.96; Cu 1.25 -5.45 4.74; Cu -1.28 -5.45 4.74; Cu -0.02 3.40 6.53; Cu 1.25 1.31 7.16; Cu -1.28 1.31 7.16; Cu 2.52 -1.66 -6.81; Cu -2.54 -1.66 -6.81; Cu -0.01 -5.01 -5.66; Cu -0.02 -4.19 6.52; Cu 2.51 3.40 6.52; Cu -2.54 3.40 6.52; Cu -0.02 -0.79 7.76; Cu 0.01 -7.52 -2.08; Cu 0.00 6.76 -4.43; Cu 2.51 -0.78 7.76; Cu 3.77 1.31 7.15; Cu -0.01 1.73 -8.01; Cu -2.55 -0.78 7.76; Cu -3.81 1.31 7.15; Cu 1.25 5.53 5.95; Cu -1.28 5.52 5.95; Cu 1.25 -3.75 -7.44; Cu -1.28 -3.75 -7.43; Cu 1.25 3.84 -7.43; Cu -1.28 3.84 -7.44; Cu 2.52 1.73 -8.02; Cu -2.54 1.73 -8.02; Cu 1.25 -0.40 -8.59; Cu -1.28 -0.39 -8.59; Cu 1.24 -2.92 8.28; Cu -1.28 -2.92 8.28; Cu -0.01 5.93 -6.81; Cu -0.01 -7.54 5.37; Cu -0.02 2.55 8.93; Cu 3.78 -0.40 -8.59; Cu -3.81 -0.40 -8.59; Cu -0.02 -2.49 -9.22; Cu 1.24 4.67 8.28; Cu -1.29 4.67 8.28; Cu 2.51 2.55 8.93; Cu -2.55 2.55 8.93; Cu 1.24 0.50 9.58; Cu -1.29 0.50 9.58; Cu 2.51 -2.49 -9.22; Cu -2.54 -2.49 -9.22; Cu -0.01 -5.85 -8.02; Cu -0.03 -1.68 10.09; Cu -0.02 -5.04 8.93; Cu 3.77 0.50 9.58; Cu -0.02 6.80 7.76; Cu -3.82 0.50 9.58; Cu 1.25 3.01 -9.82; Cu -1.28 3.01 -9.82; Cu -0.02 0.87 -10.35; Cu 2.50 -1.68 10.09; Cu -0.02 5.10 -9.22; Cu -2.55 -1.68 10.09; Cu 2.51 0.87 -10.35; Cu -2.55 0.87 -10.35; Cu 1.25 -4.58 -9.82; Cu -1.28 -4.58 -9.82; Cu 1.24 -1.24 -10.99; Cu -1.29 -1.24 -10.99; Cu 1.24 -3.72 10.60; Cu -1.29 -3.72 10.60; Cu 1.24 3.86 10.60; Cu -1.29 3.86 10.60; Cu 3.77 -1.24 -10.99; Cu -0.03 0.07 11.69; Cu -0.03 5.91 10.09; Cu -3.81 -1.24 -10.99; Cu 2.50 0.07 11.69; Cu -2.55 0.07 11.69; Cu -0.03 -3.30 -11.65; Cu -0.02 -6.71 -10.35; Cu 2.50 -3.30 -11.65; Cu -2.55 -3.30 -11.65; Cu 1.24 2.12 -12.16; Cu -1.29 2.12 -12.16; Cu -0.03 4.29 -11.65; Cu 1.24 -5.47 -12.16; Cu -1.29 -5.47 -12.16; Cu -0.03 -7.52 11.69"}, "run_times": ["relaxations with the learned potential PET-MAD, which propose the guest's sites, 3 runs (108 to 160 atoms): 102 to 387 s each on 16 vCPUs (AMD EPYC).", "r²SCAN relaxation, 4 runs (108 to 109 atoms): 88 to 108 s each on 8 vCPUs (AMD EPYC).", "r²SCAN single point, with a search for lower electronic states, in the DFT code, 7 runs (108 to 161 atoms): 36 to 78 s each on one H200.", "r²SCAN single point, with a search for lower electronic states, in the DFT code, 2 runs (109 atoms): 390 to 593 s each on 16 vCPUs (AMD EPYC, Intel Xeon).", "PBEsol stresses of the perfect crystal, for its lattice, in the DFT code (1 atoms): 4 s on 16 vCPUs (AMD EPYC).", "PBEsol single point, with a search for lower electronic states, in the DFT code, 2 runs (108 to 109 atoms): 22 s each on one H200.", "RPBE stresses of the perfect crystal, for its lattice, in the DFT code (1 atoms): 5 s on 16 vCPUs (AMD EPYC).", "RPBE single point, with a search for lower electronic states, in the DFT code, 4 runs (109 to 161 atoms): 28 to 42 s each on one H200.", "RPBE single point, with a search for lower electronic states, in the DFT code, 2 runs (108 to 161 atoms): 30 to 34 s each on one H100.", "r²SCAN relaxation (160 atoms): 113 s on 16 vCPUs (AMD EPYC).", "r²SCAN relaxation, 8 runs (160 to 161 atoms): 11 to 19 s each on one H200.", "r²SCAN relaxation, 8 runs (160 to 161 atoms): 10 to 20 s each on one H100.", "r²SCAN single point, with a search for lower electronic states, in the DFT code, 4 runs (161 atoms): 63 to 84 s each on one H100.", "PBEsol single point, with a search for lower electronic states, in the DFT code, 4 runs (160 to 161 atoms): 31 to 44 s each on one H100."]}